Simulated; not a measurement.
{"material": "Fd-3m MgAl₂O₄(100) on Pnma Ba₅P₄(010)", "family": "junctions of semiconductors and insulators", "design": {"substrate": "Ba5P4", "film": "MgAl2O4", "fit": 1}, "method": "Our DFT code. r²SCAN+rVV10 with PAW at 480 eV and a dipole correction, on two stoichiometric slabs that meet at one interface, in vacuum. A metal's slab is about 12 Å thick, and another's about 18 to 22 Å, or less in the densest crystals. The learned potential PET-MAD, with D3, thins the strained film, relaxes each slab's far face, and searches the placings of a few stored endings. It moves a magnetic metal, and some other magnets, only as a whole, and those thin as a usual metal does. For up to three pairs of endings, DFT then relaxes up to 6 Å on each side of the interface, with the rest of the film rigid, and the same atoms of each slab alone. The values are those of the pair with the highest work of separation less the cost of its two cuts, which is the potential's less what the bare slabs gain in DFT. Band edges are the unstrained bulk crystals' in HSE06, plus spin–orbit shifts from r²SCAN in VASP where an element is as heavy as Cu (in a magnet, only with Se, Br, Te or I). They are lined up by the atoms' potentials in each slab's middle, and followed to the interface along any field there. Where a metal's carriers enter r²SCAN's own bands, they are read just behind the relaxed atoms. The crystals were relaxed once beforehand in VASP's r²SCAN+rVV10, and PET-MAD ranked their faces.", "check_against_measurements": {"summary": "The valence offsets were compared with published measurements on 103 pairs, whatever face was measured, and the conduction offsets on 40, many of them derived from measured gaps. They were 0.91 and 0.93 eV off (root mean square). Half of the valence offsets were within 0.38 eV, but 19 missed by over 1 eV, and the worst by 3.9 eV. Sorted afterwards, those with a face that is said to be made neutral by a partly filled plane, or with a warning of a field, did no better than predicting no change, and those with a gap of over 6 eV were about 1.2 eV off. The work and the dipole are unchecked. About a fifth of the library was added after this comparison: most of its magnets, ordered alloys and semimetals, every crystal of over 24 atoms, and those with Pr, Nd or a noble gas.", "properties": {"valence offset": {"bar": "missed, with a mean error in a change of 0.92 eV, against a bar of 0.35 and 1.76 for predicting no change", "least_change_taken_as_resolved": "0.95 eV"}, "conduction offset": {"bar": "missed, with a mean error in a change of 0.70 eV, against a bar of 0.35 and 1.42 for predicting no change", "least_change_taken_as_resolved": "0.95 eV"}}}, "known_limit": "Our DFT code often warns that a k-mesh, which is shifted off Γ, lacks the crystal's symmetry. For 107 bulk crystals with that warning, the HSE06 gaps were within 0.1 eV of VASP's. Its effect on the slabs is untested.", "no_result": "The band edges of bulk Ba₅P₄ couldn't be calculated, so no DFT was run on the interface. The electrons did not reach self-consistency.", "run_times": ["r²SCAN+rVV10 potentials and edges of a bulk crystal in our DFT code, 2 runs (14 to 36 atoms): 4 to 35 s each on 16 vCPUs (AMD EPYC, Intel Xeon).", "HSE06 band edges of a bulk crystal in our DFT code (36 atoms): 22 s on 60 vCPUs (AMD EPYC).", "a step, with no result: 1,760 s on 16 vCPUs (AMD EPYC).", "HSE06 band edges of a bulk crystal in our DFT code (14 atoms): 11 s on 16 vCPUs (Intel Xeon).", "structure search with the learned potential PET-MAD and D3 (180 atoms): 910 s on 16 vCPUs (AMD EPYC)."]}